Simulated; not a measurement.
{"series": "Reactions with CH3CH(CH3)OH in the gas: protolysis, by its H–CH3CH(CH3)O, at a precursor's acac", "what_changes": "the precursor, which may be a fragment of one or the product of its earlier exchanges, and may never have been made", "about": "These values are gathered from the members' own records, and the series may have further members that aren't given here. A pair of members is compared in the methods that have both. The methods disagree on it if two put it in opposite orders, each by more than any stated margin, and it's otherwise too close to tell if one is within that margin. Signs are counted likewise. A percentage is null where the mean size is within the margin. Agreement between methods doesn't show that they're right.", "quantities": [{"quantity": "the reaction's enthalpy at 298 K, in kJ/mol", "methods_and_checks": ["Single points in def2-TZVPD in PySCF, on ωB97X-D3(BJ) structures (or in a few cases ωB97X-V's) that the learned potential OrbMol-v2 proposed, with harmonic thermal terms. Each is one reaction of free molecules in the gas, which was listed by rule, and the pair may react faster in another way. Against measurements on small molecules, ωB97M-V missed three of our five marks. Its reaction enthalpies are off by 7 kJ/mol on average (8%) in 27 cases with no transition metal, which passed, and by 20 (24%) in 14 with one, which missed. Its 16 rates of abstraction are off threefold on average, which passed. Its 12 other rates are off twentyfold, and their changes between like cases by 106%, which missed. The worst are its only two of transition metals: Ti(NMe2)4 with NH3 is ten million times too slow, for no known reason, and Fe(CO)4 with H2, which changes spin, 20,000 times too fast. Its 20 activation energies are off by 7 kJ/mol (42%), which missed. In that order CCSD(T), which lacks that Ti case, is off by 6%, 16%, elevenfold, eightfold and 21%. Four more cases have no calculated rate. Nearly all the rates are of silanes and germanes, and none is of Mo, W, Ru, Rh or Ir, nor of an exchange between centres, a silylation, an addition to an oxo or a transfer of O."], "members": [{"member": "Co(acac)2 + CH3CH(CH3)OH → Co(CH3CH(CH3)O)(acac) + Hacac (acac is acetylacetonate, C5H7O2) (Co(acac)2 as a quartet) (Co(CH3CH(CH3)O)(acac) as a quartet)", "ωB97M-V": 118.0, "PW6B95-D3(BJ)": 117.2, "PBE0-D3(BJ)": 113.1, "r²SCAN-D4": 106.1}, {"member": "Cu(acac)2 + CH3CH(CH3)OH → Cu(CH3CH(CH3)O)(acac) + Hacac (acac is acetylacetonate, C5H7O2)", "ωB97M-V": 98.2, "PW6B95-D3(BJ)": 96.0, "PBE0-D3(BJ)": 91.7, "r²SCAN-D4": 89.6}, {"member": "Ir(acac)(CO)2 + CH3CH(CH3)OH → Ir(CH3CH(CH3)O)(CO)2 + Hacac (acac is acetylacetonate, C5H7O2)", "ωB97M-V": 142.7, "PW6B95-D3(BJ)": 135.8, "PBE0-D3(BJ)": 130.8, "r²SCAN-D4": 126.2}, {"member": "Ir(acac)(cod) + CH3CH(CH3)OH → Ir(CH3CH(CH3)O)(cod) + Hacac (acac is acetylacetonate, C5H7O2) (cod is 1,5-cyclooctadiene, C8H12)", "ωB97M-V": 137.6, "PW6B95-D3(BJ)": 132.4, "PBE0-D3(BJ)": 128.8, "r²SCAN-D4": 129.0}, {"member": "MoO2(acac)2 + CH3CH(CH3)OH → MoO2(CH3CH(CH3)O)(acac) + Hacac (acac is acetylacetonate, C5H7O2)", "note": "Its own record has doubts.", "ωB97M-V": 24.1, "PW6B95-D3(BJ)": 20.4, "PBE0-D3(BJ)": 12.7, "r²SCAN-D4": 15.9}, {"member": "Ni(acac)2 + CH3CH(CH3)OH → Ni(CH3CH(CH3)O)(acac) + Hacac (acac is acetylacetonate, C5H7O2) (Ni(acac)2 as a triplet) (Ni(CH3CH(CH3)O)(acac) as a triplet)", "note": "Its own record has doubts.", "ωB97M-V": 103.1, "PW6B95-D3(BJ)": 98.9, "PBE0-D3(BJ)": 96.8, "r²SCAN-D4": 93.7}, {"member": "Pt(acac)2 + CH3CH(CH3)OH → Pt(CH3CH(CH3)O)(acac) + Hacac (acac is acetylacetonate, C5H7O2)", "note": "Its own record has doubts.", "ωB97M-V": 156.1, "PBE0-D3(BJ)": 150.6, "r²SCAN-D4": 153.5}, {"member": "Rh(acac)(cod) + CH3CH(CH3)OH → Rh(CH3CH(CH3)O)(cod) + Hacac (acac is acetylacetonate, C5H7O2) (cod is 1,5-cyclooctadiene, C8H12)", "ωB97M-V": 128.7, "PW6B95-D3(BJ)": 123.2, "PBE0-D3(BJ)": 117.6, "r²SCAN-D4": 117.9}, {"member": "Ru(acac)2(CO)2 + CH3CH(CH3)OH → Ru(CH3CH(CH3)O)(acac)(CO)2 + Hacac (acac is acetylacetonate, C5H7O2)", "ωB97M-V": 146.0, "PW6B95-D3(BJ)": 132.7, "PBE0-D3(BJ)": 124.8, "r²SCAN-D4": 125.8}], "agreement": {"margin": 4.0, "all methods": {"on_each_member's_sign": {"agree": 9, "disagree": 0}, "on_each_pair's_order": {"agree": 32, "disagree": 0, "too_close_to_tell": 4}}, "PBE0-D3(BJ) against ωB97M-V": {"on_each_member's_sign": {"agree": 9, "disagree": 0}, "on_each_pair's_order": {"agree": 33, "disagree": 0, "too_close_to_tell": 3}, "mean_difference": -9.73, "mean_absolute_difference_as_percent_of_the_mean_size": 8.3, "mean_absolute_difference_in_changes_between_members_as_percent_of_their_mean_size": 12.9}, "r²SCAN-D4 against ωB97M-V": {"on_each_member's_sign": {"agree": 9, "disagree": 0}, "on_each_pair's_order": {"agree": 33, "disagree": 0, "too_close_to_tell": 3}, "mean_difference": -10.8, "mean_absolute_difference_as_percent_of_the_mean_size": 9.2, "mean_absolute_difference_in_changes_between_members_as_percent_of_their_mean_size": 13.5}, "PW6B95-D3(BJ) against ωB97M-V": {"on_each_member's_sign": {"agree": 8, "disagree": 0}, "on_each_pair's_order": {"agree": 24, "disagree": 0, "too_close_to_tell": 4}, "mean_difference": -5.22, "mean_absolute_difference_as_percent_of_the_mean_size": 4.7, "mean_absolute_difference_in_changes_between_members_as_percent_of_their_mean_size": 9.9}}}, {"quantity": "the enthalpy of the fastest path's highest saddle over the free reactants at 298 K, in kJ/mol", "methods_and_checks": ["Single points in def2-TZVPD in PySCF, on ωB97X-D3(BJ) structures (or in a few cases ωB97X-V's) that the learned potential OrbMol-v2 proposed, with harmonic thermal terms. Each is one reaction of free molecules in the gas, which was listed by rule, and the pair may react faster in another way. Against measurements on small molecules, ωB97M-V missed three of our five marks. Its reaction enthalpies are off by 7 kJ/mol on average (8%) in 27 cases with no transition metal, which passed, and by 20 (24%) in 14 with one, which missed. Its 16 rates of abstraction are off threefold on average, which passed. Its 12 other rates are off twentyfold, and their changes between like cases by 106%, which missed. The worst are its only two of transition metals: Ti(NMe2)4 with NH3 is ten million times too slow, for no known reason, and Fe(CO)4 with H2, which changes spin, 20,000 times too fast. Its 20 activation energies are off by 7 kJ/mol (42%), which missed. In that order CCSD(T), which lacks that Ti case, is off by 6%, 16%, elevenfold, eightfold and 21%. Four more cases have no calculated rate. Nearly all the rates are of silanes and germanes, and none is of Mo, W, Ru, Rh or Ir, nor of an exchange between centres, a silylation, an addition to an oxo or a transfer of O."], "members": [{"member": "MoO2(acac)2 + CH3CH(CH3)OH → MoO2(CH3CH(CH3)O)(acac) + Hacac (acac is acetylacetonate, C5H7O2)", "note": "Its own record has doubts.", "ωB97M-V": -18.4, "PW6B95-D3(BJ)": -13.7, "PBE0-D3(BJ)": -23.7, "r²SCAN-D4": -27.6}, {"member": "Pt(acac)2 + CH3CH(CH3)OH → Pt(CH3CH(CH3)O)(acac) + Hacac (acac is acetylacetonate, C5H7O2)", "note": "Its own record has doubts.", "ωB97M-V": 94.7, "PW6B95-D3(BJ)": 102.4, "PBE0-D3(BJ)": 100.3, "r²SCAN-D4": 99.4}], "agreement": {"margin": 4.0, "all methods": {"on_each_member's_sign": {"agree": 2, "disagree": 0}, "on_each_pair's_order": {"agree": 1, "disagree": 0}}, "PW6B95-D3(BJ) against ωB97M-V": {"on_each_member's_sign": {"agree": 2, "disagree": 0}, "on_each_pair's_order": {"agree": 1, "disagree": 0}, "mean_difference": 6.2, "mean_absolute_difference_as_percent_of_the_mean_size": 11.0, "mean_absolute_difference_in_changes_between_members_as_percent_of_their_mean_size": 2.7}, "PBE0-D3(BJ) against ωB97M-V": {"on_each_member's_sign": {"agree": 2, "disagree": 0}, "on_each_pair's_order": {"agree": 1, "disagree": 0}, "mean_difference": 0.15, "mean_absolute_difference_as_percent_of_the_mean_size": 9.6, "mean_absolute_difference_in_changes_between_members_as_percent_of_their_mean_size": 9.6}, "r²SCAN-D4 against ωB97M-V": {"on_each_member's_sign": {"agree": 2, "disagree": 0}, "on_each_pair's_order": {"agree": 1, "disagree": 0}, "mean_difference": -2.25, "mean_absolute_difference_as_percent_of_the_mean_size": 12.3, "mean_absolute_difference_in_changes_between_members_as_percent_of_their_mean_size": 12.3}}}]}